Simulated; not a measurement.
{"series": "N at the grain boundaries of Rh (fcc)", "what_changes": "the boundary", "about": "These values are gathered from the members' own records, and the series may have further members that aren't given here. A pair of members is compared in the methods that have both. The methods disagree on it if two put it in opposite orders, each by more than any stated margin, and it's otherwise too close to tell if one is within that margin. Signs are counted likewise. A percentage is null where the mean size is within the margin. Agreement between methods doesn't show that they're right.", "quantities": [{"quantity": "segregation energy, in eV: the guest's lowest form at the boundary less its lowest in the bulk, so negative where it's bound", "methods_and_checks": ["r²SCAN relaxations, from a learned potential's search, with the other methods as single points on those structures, scaled to their own lattices. They're at 0 K, with one guest in a small periodic cell. In our tests on 14 cases in metals, twice the area moved the lowest segregation energy by 0.04 eV on average (6% of the mean size, and at most 0.20 eV), and the change in the work of separation by 0.05 eV on average (5% of the mean size, and at most 0.39 eV). Harder searches on other potentials found a form over 0.05 eV lower, in the bulk or at the boundary, in none of 40 random cases, and on the faces in 1 of 40. This sort missed its lab check, of segregation energies in metals. Differences between guests' enthalpies in one metal were off by 0.43 eV, or 139% of their measured size. The median of three of our higher-energy boundaries stood for a polycrystal. Ours is the lowest site's energy at 0 K, while a measurement is made hot, and averages over many sites."], "members": [{"member": "Σ3 (111)[1-10] symmetric tilt boundary", "r²SCAN": 0.0, "PBEsol": -0.01, "RPBE": 0.0}, {"member": "Σ11 (113)[1-10] symmetric tilt boundary", "r²SCAN": -0.52, "PBEsol": -0.44, "RPBE": -0.42}, {"member": "Σ3 (112)[1-10] symmetric tilt boundary", "r²SCAN": -0.79, "PBEsol": -0.74, "RPBE": -0.65}, {"member": "Σ9 (221)[1-10] symmetric tilt boundary", "r²SCAN": -1.09, "PBEsol": -1.09, "RPBE": -0.95}, {"member": "Σ5 (001) twist boundary", "r²SCAN": -1.03, "PBEsol": -0.96, "RPBE": -0.93}, {"member": "Σ9 (114)[1-10] symmetric tilt boundary", "r²SCAN": -1.25, "PBEsol": -1.08, "RPBE": -1.08}, {"member": "Σ7 (321)[-111] symmetric tilt boundary", "r²SCAN": -0.95, "PBEsol": -0.92, "RPBE": -0.85}, {"member": "Σ5 (210)[001] symmetric tilt boundary", "r²SCAN": -1.19, "PBEsol": -1.23, "RPBE": -1.05}, {"member": "Σ5 (310)[001] symmetric tilt boundary", "r²SCAN": -1.34, "PBEsol": -1.31, "RPBE": -1.18}], "agreement": {"margin": 0.05, "all methods": {"on_each_member's_sign": {"agree": 8, "disagree": 0, "too_close_to_tell": 1}, "on_each_pair's_order": {"agree": 32, "disagree": 1, "too_close_to_tell": 3}}, "PBEsol against r²SCAN": {"on_each_member's_sign": {"agree": 8, "disagree": 0, "too_close_to_tell": 1}, "on_each_pair's_order": {"agree": 33, "disagree": 1, "too_close_to_tell": 2}, "mean_difference": 0.0422, "mean_absolute_difference_as_percent_of_the_mean_size": 5.9, "mean_absolute_difference_in_changes_between_members_as_percent_of_their_mean_size": 15.0}, "RPBE against r²SCAN": {"on_each_member's_sign": {"agree": 8, "disagree": 0, "too_close_to_tell": 1}, "on_each_pair's_order": {"agree": 34, "disagree": 0, "too_close_to_tell": 2}, "mean_difference": 0.117, "mean_absolute_difference_as_percent_of_the_mean_size": 12.9, "mean_absolute_difference_in_changes_between_members_as_percent_of_their_mean_size": 11.5}}}, {"quantity": "change in the ideal work of separation, in eV for each guest, when the boundary is parted into two free faces, with the guest in its lowest form on or just under either face", "methods_and_checks": ["r²SCAN relaxations, from a learned potential's search, with the other methods as single points on those structures, scaled to their own lattices. They're at 0 K, with one guest in a small periodic cell. In our tests on 14 cases in metals, twice the area moved the lowest segregation energy by 0.04 eV on average (6% of the mean size, and at most 0.20 eV), and the change in the work of separation by 0.05 eV on average (5% of the mean size, and at most 0.39 eV). Harder searches on other potentials found a form over 0.05 eV lower, in the bulk or at the boundary, in none of 40 random cases, and on the faces in 1 of 40. This sort passed its lab check, of the sign of a guest's effect on cohesion in metals. Most of those measurements are loose, and the size of the change is unchecked."], "members": [{"member": "Σ3 (111)[1-10] symmetric tilt boundary", "note": "In r²SCAN, on the faces, the cell without the guest is magnetic, which may be an artefact.", "r²SCAN": -2.21, "PBEsol": -2.21, "RPBE": -2.17}, {"member": "Σ11 (113)[1-10] symmetric tilt boundary", "r²SCAN": -1.75, "PBEsol": -1.82, "RPBE": -1.78}, {"member": "Σ3 (112)[1-10] symmetric tilt boundary", "r²SCAN": -1.64, "PBEsol": -1.68, "RPBE": -1.7}, {"member": "Σ9 (221)[1-10] symmetric tilt boundary", "note": "In r²SCAN, on the faces, the cell without the guest is magnetic, which may be an artefact.", "r²SCAN": -1.04, "PBEsol": -1.03, "RPBE": -1.14}, {"member": "Σ5 (001) twist boundary", "r²SCAN": -1.33, "PBEsol": -1.45, "RPBE": -1.24}, {"member": "Σ9 (114)[1-10] symmetric tilt boundary", "note": "In r²SCAN, on the faces, the cell without the guest is magnetic, which may be an artefact. So its faces are metastable, and the value of a guest that disturbs them is unsure by up to about 0.5 eV.", "r²SCAN": -1.25, "PBEsol": -1.42, "RPBE": -1.32}, {"member": "Σ7 (321)[-111] symmetric tilt boundary", "note": "In r²SCAN, on the faces, the cell without the guest is magnetic, which may be an artefact.", "r²SCAN": -1.44, "PBEsol": -1.48, "RPBE": -1.48}, {"member": "Σ5 (210)[001] symmetric tilt boundary", "note": "In r²SCAN, on the faces, the cell without the guest is magnetic, which may be an artefact.", "r²SCAN": -1.18, "PBEsol": -1.22, "RPBE": -1.21}, {"member": "Σ5 (310)[001] symmetric tilt boundary", "r²SCAN": -1.13, "PBEsol": -1.2, "RPBE": -1.16}], "agreement": {"margin": 0.05, "all methods": {"on_each_member's_sign": {"agree": 9, "disagree": 0}, "on_each_pair's_order": {"agree": 31, "disagree": 1, "too_close_to_tell": 4}}, "PBEsol against r²SCAN": {"on_each_member's_sign": {"agree": 9, "disagree": 0}, "on_each_pair's_order": {"agree": 33, "disagree": 0, "too_close_to_tell": 3}, "mean_difference": -0.06, "mean_absolute_difference_as_percent_of_the_mean_size": 4.3, "mean_absolute_difference_in_changes_between_members_as_percent_of_their_mean_size": 15.3}, "RPBE against r²SCAN": {"on_each_member's_sign": {"agree": 9, "disagree": 0}, "on_each_pair's_order": {"agree": 32, "disagree": 1, "too_close_to_tell": 3}, "mean_difference": -0.0256, "mean_absolute_difference_as_percent_of_the_mean_size": 3.8, "mean_absolute_difference_in_changes_between_members_as_percent_of_their_mean_size": 15.2}}}]}